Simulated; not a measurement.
{"property": "nucleation of a metal on a surface: a small cluster", "metal": "W", "atoms": 2, "substrate": "Si(100)-(2×1), with one Cl on each dimer atom", "series": ["W clusters on Si(100)-(2×1), with one Cl on each dimer atom, by the number of atoms", "Clusters of 2 atoms on Si(100)-(2×1), with one Cl on each dimer atom, by the metal", "Clusters of 2 W atoms, by the substrate"], "slab": "The slab was cut from the bulk crystal, with 7 atomic layers and an H-capped back. The lowest 2 layers and their H are held. Its cell has 80 atoms.", "method": "Plane-wave PAW DFT, with a dipole correction, a 2×2 k-mesh shifted off Γ and 0.03 eV of Gaussian smearing, from which the energies are extrapolated to none. r²SCAN+rVV10 (cutoff 510 eV) chose the structures. PBEsol (510 eV) and rev-vdW-DF2 (510 eV) relaxed those again wherever they give a value, with no wider search. All are on r²SCAN+rVV10's lattice. HSE06+D3(BJ) (510 eV) gives single points on r²SCAN+rVV10's structures. In the DFT code each final energy had a search for lower electronic states with collinear spins, which doesn't try every magnetic order. There is no spin–orbit, zero-point or thermal term, and no vibrations were calculated. The free atom is in each method's lowest state, which needn't be the real atom's.", "search": "The learned potentials PET-MAD-S v1.6.0 and PET-OMat-S v1.0.0 (with D3) and a third one relaxed 486 random, grown and altered starts, some of them as deep as the lone adatom, and any that split or came within 4.3 Å of its periodic image was dropped. r²SCAN+rVV10 at 450 eV on a 1×1 k-mesh shifted off Γ began to relax 12 of their low structures, and went on with 1, of which 1 had the full settings. A potential also chose some of the relaxations' steps, but every structure here ends on DFT's own forces (at most 0.06 eV/Å, or 0.08 in the other relaxed methods). The lone adatom was relaxed from a structure that another search had found.", "definitions": "On the learned potentials most of this metal's clusters break bonds of this surface, so flat and heaped ones aren't compared. The energies are of the lowest structure that was met by relaxing clusters onto the surface, and include any reaction, so the binding against free atoms is only a lower bound. A positive binding is a gain.", "known_errors": "This method missed our own marks against measurements. In r²SCAN+rVV10, dimers' binding on metals had a median error of 47% (0.09 eV; always guessing the measured median gives 34%), too strong in 6 of 14, with the right sign in 10 of 11 changes over 0.1 eV. Lone atoms' binding, nearly all on metals, had a median error of 26% (0.53 eV; always guessing the measured median gives 15%), too strong in 21 of 26, with the right sign in 48 of 62 changes over 0.1 eV. Whether the flat cluster of six is the lower gave the observed wetting in 50 of 59 pairs, and wrongly said 'wets' in 9 and 'does not wet' in 0, while guessing that metals alone are wetted gets 50. No nitride, silica or passivated face was among these. A search of twice the effort from another seed, on 5 random pairs of this sort, ended over 0.1 eV lower for 3 of 10 structures and as much higher for 1 (by at most 0.6 eV, or 4% of that one's binding against free atoms).", "doubts": ["Some of these results are doubtful; see the notes after them."], "energies_eV": {"binding per atom, against lone adatoms": {"r²SCAN+rVV10": 0.78, "PBEsol": 0.5, "rev-vdW-DF2": 0.94, "HSE06+D3(BJ)": 0.64}, "energy per atom over the bulk metal": {"r²SCAN+rVV10": 2.47, "PBEsol": 2.34, "rev-vdW-DF2": 2.29}, "binding per atom, against free atoms": {"r²SCAN+rVV10": 5.89, "PBEsol": 6.81, "rev-vdW-DF2": 6.44, "HSE06+D3(BJ)": 5.73}}, "agreement_on_the_sign": {"binding per atom, against lone adatoms": "all 4 methods agree"}, "structures_in_r²SCAN+rVV10": {"surface_cell_ang": [[10.87, 0.0], [0.0, 10.87]], "lowest": {"shape": "a line", "distances_between_neighbours_ang": [2.34], "each_atom's_nearest_in_the_slab_ang": ["Cl 2.25, Cl 2.25, Si 2.49", "Cl 2.24, Si 2.46, Si 2.49"], "heights_over_the_clean_slab's_highest_atom_but_H_ang": [0.2, -0.52], "slab_bonds_parted": {"Cl–Si": 3}, "largest_move_of_a_slab_atom_but_H_ang": 2.55, "bader_charge_e": 1.84, "atoms'_Hirshfeld_moments_muB": [0.0, 0.0], "moment_of_the_cell_muB": 0.0, "highest_filled_and_lowest_empty_level_on_the_mesh_from_the_vacuum_eV": [-5.99, -4.88], "binding_within_the_cluster_lifted_off_and_frozen_eV": 3.37, "binding_of_that_frozen_cluster_to_the_slab_eV": 8.4, "distance_to_its_periodic_image_ang": 8.7, "atoms_from_its_middle_ang": ["W -0.23 1.09 0.36", "W 0.23 -1.09 -0.36"], "nearest_slab_atoms_ang": ["Cl 0.83 -2.09 1.55", "Cl -1.83 1.24 1.93", "Cl 1.69 1.65 1.39", "Si -1.78 -1.77 -1.60", "Si -0.71 2.33 -1.74", "Si 1.11 0.69 -1.87", "Si 0.08 -1.07 -3.05"]}}, "states_in_HSE06+D3(BJ)": {"lowest": {"moment_of_the_cell_muB": 0.0, "highest_filled_and_lowest_empty_level_on_the_mesh_from_the_vacuum_eV": [-6.29, -4.76]}, "clean slab": {"band_edges_from_the_vacuum_on_a_2x2_mesh_through_Gamma_eV": [-6.49, -4.8]}}, "lone_adatom": {"binding_against_the_free_atom_eV": {"r²SCAN+rVV10": 5.11, "PBEsol": 6.31, "rev-vdW-DF2": 5.51, "HSE06+D3(BJ)": 5.09}, "in_r²SCAN+rVV10": {"each_atom's_nearest_in_the_slab_ang": ["Si 2.35, Si 2.35, Si 2.36, Si 2.36"], "heights_over_the_clean_slab's_highest_atom_but_H_ang": [-3.32], "slab_bonds_parted": {"Si–Si": 1}, "largest_move_of_a_slab_atom_but_H_ang": 0.55, "bader_charge_e": -0.15, "atoms'_Hirshfeld_moments_muB": [0.0], "moment_of_the_cell_muB": 0.0, "highest_filled_and_lowest_empty_level_on_the_mesh_from_the_vacuum_eV": [-5.38, -4.94]}}, "free_atom's_unpaired_electrons": {"r²SCAN+rVV10": 6.0, "PBEsol": 6.0, "rev-vdW-DF2": 6.0, "HSE06+D3(BJ)": 6.0}, "bulk_metal_cohesive_energy_eV": {"r²SCAN+rVV10": 8.35, "PBEsol": 9.14, "rev-vdW-DF2": 8.73}, "clean_slab_in_r²SCAN+rVV10": {"band_edges_from_the_vacuum_on_a_2x2_mesh_through_Gamma_eV": [-6.15, -4.9]}, "notes_on_the_results": {"doubts": ["The lone adatom lies 3.3 Å below the slab's highest atom but H, and so in the surface or a hollow of it.", "In r²SCAN+rVV10 the lone adatom has sunk into the surface, while 2 of the 2 atoms of the cluster that the energies use lie over 1.5 Å higher. So its bindings against lone adatoms include the cost of bringing those up, and don't say how atoms bind when they meet on top of the surface.", "On the learned potentials, bonds of the slab parted under 84% of the clusters of four that were let down on it. Such structures are many, so a lower one may well have been missed, for the lone adatom too."]}, "run_times": ["relaxations with a learned potential, and not DFT, 3 runs (81 to 82 atoms): 6 to 10 s each on one shared H100.", "search for a cluster's structures on the learned potential PET-MAD-S v1.6.0, 2 runs (81 to 82 atoms): 610 to 999 s each on 8 vCPUs (AMD EPYC).", "search for a cluster's structures on the learned potential PET-OMat-S v1.0.0, 2 runs (81 to 82 atoms): 421 to 913 s each on 8 vCPUs (AMD EPYC).", "r²SCAN+rVV10 points of a first look at a cluster, in the DFT code, 12 runs (81 to 82 atoms): 78 to 373 s each on 8 vCPUs (AMD EPYC, AMD EPYC 9755, Intel Xeon).", "r²SCAN+rVV10 points of a first look at a cluster (first steps chosen on PET-MAD-S v1.6.0, corrected to them), in the DFT code, 2 runs (81 to 82 atoms): 129 to 181 s each on 8 vCPUs (AMD EPYC 9755, Intel Xeon).", "r²SCAN+rVV10 points of a first look at a cluster (first steps chosen on PET-OMat-S v1.0.0, corrected to them), in the DFT code, 2 runs (81 to 82 atoms): 134 to 240 s each on 8 vCPUs (AMD EPYC 9755).", "r²SCAN+rVV10 points that relax a cluster (first steps chosen on PET-MAD-S v1.6.0, corrected to them), in the DFT code (82 atoms): 46 s on 8 vCPUs (AMD EPYC).", "r²SCAN+rVV10 points that relax a cluster, with the search for lower states (first steps chosen on PET-MAD-S v1.6.0, corrected to them), in the DFT code (82 atoms): 166 s on 16 vCPUs (AMD EPYC).", "search for a cluster's structures at the lone adatom's depth, on the learned potential PET-MAD-S v1.6.0 (82 atoms): 84 s on 16 vCPUs (Intel Xeon).", "search for a cluster's structures at the lone adatom's depth, on the learned potential PET-OMat-S v1.0.0 (82 atoms): 52 s on 16 vCPUs (Intel Xeon).", "r²SCAN+rVV10 points of a first look at a cluster (first steps chosen on PET-MAD-S v1.6.0, corrected to them), in the DFT code, 2 runs (82 atoms): 22 to 40 s each on one H100.", "r²SCAN+rVV10 points of a first look at a cluster (first steps chosen on PET-OMat-S v1.0.0, corrected to them), in the DFT code, 2 runs (82 atoms): 24 to 38 s each on one H100.", "PBEsol points that relax a cluster, with the search for lower states (first steps chosen on PET-MAD-S v1.6.0, corrected to them), in the DFT code (82 atoms): 190 s on 16 vCPUs (Intel Xeon).", "rev-vdW-DF2 points that relax a cluster, with the search for lower states (first steps chosen on PET-MAD-S v1.6.0, corrected to them), in the DFT code (82 atoms): 122 s on 16 vCPUs (AMD EPYC).", "HSE06+D3(BJ) single point of a cluster on its slab, with the search for lower states, in the DFT code, 2 runs (81 to 82 atoms): 1,043 to 2,777 s each on 32 vCPUs (AMD EPYC 9755, Intel Xeon).", "r²SCAN+rVV10 single points of a cluster lifted off its slab, with the search for lower states, in the DFT code (2 atoms): 333 s on 8 vCPUs (Intel Xeon).", "r²SCAN+rVV10 relaxation of a clean slab (80 atoms): 126 s on 16 vCPUs (Intel Xeon).", "test of whether clusters break a slab's bonds, on the learned potential PET-MAD-S v1.6.0 (84 atoms): 210 s on 4 vCPUs (AMD EPYC).", "test of whether clusters break a slab's bonds, on the learned potential PET-OMat-S v1.0.0 (84 atoms): 191 s on 4 vCPUs (AMD EPYC).", "drawing of a cluster's random starts, 5 runs (81 to 83 atoms): 2 to 5 s each on 4 vCPUs (AMD EPYC, Intel Xeon).", "r²SCAN+rVV10 points that relax a cluster, with the search for lower states, in the DFT code (81 atoms): 401 s on 16 vCPUs (Intel Xeon).", "PBEsol relaxation of a clean slab, 2 runs (80 atoms): 32 to 196 s each on 16 vCPUs (Intel Xeon, Intel Xeon 6975P-C).", "PBEsol points that relax a cluster, with the search for lower states, in the DFT code (81 atoms): 150 s on 16 vCPUs (Intel Xeon).", "rev-vdW-DF2 relaxation of a clean slab, 2 runs (80 atoms): 44 to 143 s each on 16 vCPUs (AMD EPYC 9755, Intel Xeon).", "rev-vdW-DF2 points that relax a cluster, with the search for lower states, in the DFT code (81 atoms): 205 s on 16 vCPUs (AMD EPYC).", "r²SCAN+rVV10 points that relax a cluster, with the search for lower states, in the DFT code (81 atoms): 16 s on one H100.", "PBEsol points that relax a cluster, with the search for lower states, in the DFT code (81 atoms): 23 s on one H100.", "rev-vdW-DF2 points that relax a cluster, with the search for lower states, in the DFT code (81 atoms): 21 s on one H100.", "HSE06+D3(BJ) single point of a cluster on its slab, with the search for lower states, in the DFT code (81 atoms): 33 s on one H100.", "r²SCAN+rVV10 single point of a clean slab, with the search for lower states, in the DFT code (80 atoms): 89 s on 16 vCPUs (Intel Xeon 6975P-C).", "r²SCAN+rVV10 states of a free atom in the DFT code (1 atoms): 32 s on 8 vCPUs (AMD EPYC).", "r²SCAN+rVV10 relaxation of a bulk metal in the DFT code (1 atoms): 8 s on 8 vCPUs (AMD EPYC).", "r²SCAN+rVV10 single point of a clean slab, for its band edges, in the DFT code (80 atoms): 20 s on 32 vCPUs (AMD EPYC).", "PBEsol single point of a clean slab, with the search for lower states, in the DFT code (80 atoms): 74 s on 16 vCPUs (Intel Xeon).", "PBEsol states of a free atom in the DFT code (1 atoms): 14 s on 8 vCPUs (AMD EPYC).", "PBEsol relaxation of a bulk metal in the DFT code (1 atoms): 8 s on 8 vCPUs (AMD EPYC).", "rev-vdW-DF2 single point of a clean slab, with the search for lower states, in the DFT code (80 atoms): 73 s on 16 vCPUs (AMD EPYC).", "rev-vdW-DF2 states of a free atom in the DFT code (1 atoms): 27 s on 8 vCPUs (AMD EPYC).", "rev-vdW-DF2 relaxation of a bulk metal in the DFT code (1 atoms): 9 s on 8 vCPUs (AMD EPYC).", "HSE06+D3(BJ) single point of a clean slab, with the search for lower states, in the DFT code (80 atoms): 301 s on 32 vCPUs (AMD EPYC).", "HSE06+D3(BJ) states of a free atom in the DFT code (1 atoms): 36 s on 8 vCPUs (AMD EPYC).", "HSE06+D3(BJ) single point of a clean slab, for its band edges, in the DFT code (80 atoms): 39 s on 32 vCPUs (AMD EPYC 9755)."]}